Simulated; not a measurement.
{"what": "One Kr atom of 25 eV hits Si(100)-(2×1), with one H on each dimer atom, along the normal, as an ion from a plasma would", "aimed_at": "point 1 of an evenly scattered sequence", "series": "Other records change one of the energy, the projectile, the angle, the aim and the surface.", "method": "Born–Oppenheimer dynamics on r²SCAN forces from plane-wave PAW DFT in VASP, at a cutoff of 400 eV, with the PAW files Si_GW, H_GW and Kr_GW, the Γ point, Gaussian smearing of 0.08 eV and no dipole correction. Our script moved the atoms by velocity Verlet, with a varying time step. The slab was relaxed in r²SCAN, to forces of 0.04 eV/Å, and starts at rest, with no thermal or zero-point motion. The Kr arrives as a neutral atom with 25 eV far from the surface, and stands for an ion that has been neutralised on its way in. The atoms at the slab's back are on weak springs, with friction and a mass of at least 16 daltons, so that they take up the shock as a deep solid would. Atoms over 6.1 Å to the side of the first contact have a weaker friction, which takes up what would have spread sideways, unless the projectile has touched them or they're off their sites. Spin-polarised states are tried as atoms come loose. They're also tried every 70 steps while a bond is broken. If a trial's state is lower, and the atom or group that gains the moment is loose, that gets the difference back as motion, having been pulled back by too high a state. Otherwise the difference is lost. Whatever comes clear of the slab is taken out of the cell, and its energy is corrected for the rest of its way by calculating it and the slab apart. The run ends 60 fs after the last atom had 1 eV or was on its way out, or at a limit of time or steps. It goes on for up to 510 fs after the hardest collision while a halogen, or a projectile heavier than He, is driven in and most of the energy is potential, since it may then rebound. If a bond has changed, an atom other than H is over 2 Å from its place, or the slab has gained or lost an atom, it's then relaxed with its back held, which is a sudden quench.", "surface": "The slab was cut from the bulk crystal, with 7 atomic layers and an H-capped back. The lowest 2 layers and their H are held. This is the flat monohydride, whereas a wafer that was last cleaned in HF is rougher and richer in H. For this impact it was repeated sideways, to 2 times the area and thickened by 2.7 Å of its crystal. The cell is Si₁₄₄H₄₈, over 236 Å², and 13.1 Å thick. Here only 64 atoms count as its back, and the rest are free.", "known_errors": "This is one trajectory, and no yield or mean. The first collision changes smoothly with the aim and the energy, but what leaves and what damage stays can change wholly with a shift of a few tenths of an Å, as a real surface's vibrations would bring. The surface is undamaged, where one under a plasma is soon disordered. The electrons stay in their ground state, so an ion's neutralisation energy and any heating of the electrons are left out. Along the part of its path that lies no more than 1 Å outside the slab, Lindhard and Scharff's formula puts the projectile's loss to them at 1.6 eV (6% of its energy), which is only a rough guide for so slow an atom. The usual cells' sizes and frictions were tested with the learned potential NEP89 and a ZBL repulsion, on 780 impacts of Ar at 25 to 75 eV on 13 surfaces, against cells of about 800 to 1,500 atoms, which for the amorphous ones were wider but no deeper. The projectile's fate was the same in 97%, and the energy that it kept differed by a mean 0.4% of the impact's. Where either cell lost an atom off its top, both lost as many in about 70%. The counts of broken bonds differed by 28% of their mean. This sort of impact hasn't been checked against measurements.", "depths": "Depths count down from the host's top, which is the highest atom of its own elements in the slab at rest, outside any loose molecule, and are negative above that. Bonds are judged by distance.", "first_atoms_near_the_line_of_flight_in_r²SCAN": [{"atom": "Si", "depth_Å": 1.22, "off_the_line_by_Å": 1.92, "bonded_to": "4 Si", "its_shortest_bond_Å": 2.35}, {"atom": "Si", "depth_Å": 2.45, "off_the_line_by_Å": 0.14, "bonded_to": "4 Si", "its_shortest_bond_Å": 2.38}, {"atom": "Si", "depth_Å": 3.84, "off_the_line_by_Å": 1.84, "bonded_to": "4 Si", "its_shortest_bond_Å": 2.37}, {"atom": "Si", "depth_Å": 6.65, "off_the_line_by_Å": 1.81, "bonded_to": "4 Si", "its_shortest_bond_Å": 2.34}], "outcome_in_r²SCAN": "The Kr hasn't left by the end, when it's 1.5 Å beneath the host's top, with 0.3 eV of kinetic energy. Once relaxed it lies 3.2 Å above the host's top, 3.37 Å from the nearest H. Nothing leaves within 567 fs. Once relaxed, atoms of the slab that have moved by over 1 Å: 3 Si and 2 H (the deepest began 3.8 Å beneath the host's top). The furthest move is 4.21 Å. Bonds between its remaining atoms that are broken: 6 Si–Si. New ones: 8 Si–Si (2.22 to 2.68 Å).", "the_trajectory_in_r²SCAN": {"fs": 567, "steps": 266, "the_projectile's_greatest_depth_Å": 3.87, "its_closest_approaches_Å": {"H": 2.8, "Si": 1.88}, "falls_to_a_lower_electronic_state": ["0.17 eV at 294 fs"], "greatest_kinetic_energy_of_one_of_the_slab's_atoms_eV": {"Si": {"in_the_trajectory": 8.28, "from_a_head-on_collision_of_two_free_atoms": 18.8}, "H": {"in_the_trajectory": 0.05, "from_a_head-on_collision_of_two_free_atoms": 1.17}}, "where_the_energy_is_at_the_end_eV": {"the_motion_of_all_that_left": 0.0, "the_motion_of_all_that_stayed": 3.25, "potential_energy": 14.37, "taken_up_by_friction": 7.34, "lost_in_changes_of_electronic_state": 0.17, "lost_by_the_total's_error": -0.14}, "some_steps": {"columns": ["fs", "the projectile's depth, Å", "its kinetic energy, eV", "its nearest atom, Å", "the slab's kinetic energy, eV", "the potential energy, eV"], "rows": [[1.3, -2.95, 25.02, "H 3.13", 0.0, -0.02], [9.8, -2.3, 24.96, "H 2.88", 0.0, 0.04], [18.4, -1.65, 24.77, "H 2.80", 0.01, 0.23], [27.1, -1.0, 24.16, "H 2.91", 0.02, 0.83], [35.9, -0.35, 22.17, "Si 2.51", 0.09, 2.75], [45.4, 0.29, 17.01, "Si 2.23", 0.8, 7.22], [56.2, 0.89, 9.64, "Si 1.88", 4.27, 11.13], [58.4, 0.99, 8.23, "Si 1.88", 5.39, 11.42], [137.7, 2.92, 1.67, "Si 3.35", 4.54, 18.36], [256.5, 3.34, 1.67, "Si 2.74", 5.15, 15.2], [412.7, 2.06, 0.01, "Si 3.11", 4.59, 15.14], [538.1, 1.69, 0.28, "Si 2.98", 3.43, 14.24]]}}, "the_hardest_collision": {"about": "The step with the greatest force on the projectile, before anything had left. Its potential energy counts from the slab at rest and the projectile far away, and is a single point in each method on r²SCAN's structures. ", "fs": 56.2, "depth_Å": 0.89, "nearest_atom": "Si", "distance_Å": 1.88, "r²SCAN_force_eV_per_Å": 14.2, "the_projectile's_kinetic_energy_eV": 9.64, "potential_energy_eV": {"r²SCAN": 11.13, "r²SCAN+rVV10": 10.9, "PBEsol": 10.17, "RPBE": 11.66}, "the_methods'_spread": "1.49 eV, which is 6% of the impact's energy"}, "afterwards": {"about": "The slab was relaxed in r²SCAN to forces of 0.06 eV/Å, which can leave a few tenths of an eV of strain. The lasting energy is that of this slab over the untouched slab's and the free projectile's. The other methods' are single points on r²SCAN's structures. One k-point couples the damage to its periodic images, so each method's value includes +0.71 eV, by which a shifted 2×2 mesh changes r²SCAN's on the same structures.", "lasting_energy_eV (negative is downhill)": {"r²SCAN": 10.01, "r²SCAN+rVV10": 9.89, "PBEsol": 8.64, "RPBE": 8.95}, "methods_on_its_sign": "they agree", "starting_places_with_no_like_atom_within_1_Å": "3 Si and 2 H", "the_projectile's_place": "-0.22 0.01 3.21", "the_furthest_moves_of_over_1_Å": ["Si from -0.14 0.02 -2.45 to -1.62 -1.23 -6.19", "Si from -1.58 1.45 -1.21 to -2.25 2.20 1.40", "Si from -1.50 -1.35 -3.84 to -0.40 -1.08 -3.14", "H from -0.27 2.87 1.40 to -0.04 4.13 1.70", "H from -2.99 0.15 1.40 to -4.19 -0.01 1.76"]}, "starting_structure": {"about": "36 atoms at and beneath the first contact, relaxed in r²SCAN. All places are in Cartesian Å, with x and y from the aim, and z from the host's top. The line of flight crosses x = y = 0 at z = 3.39.", "cell": [[10.872, 10.872, 0.0], [-10.872, 10.872, 0.0], [0.0, 0.0, 27.1]], "r²SCAN_gap_on_these_k-points_eV": 1.33, "atoms": ["H 2.71 -0.12 1.39", "H -0.01 -2.83 1.39", "H -0.27 2.87 1.40", "H -2.99 0.15 1.40", "Si -0.65 3.24 0.00", "Si -3.37 0.52 0.00", "Si 4.79 -2.19 0.00", "Si 2.07 -4.91 0.00", "Si 3.08 -0.49 -0.01", "Si 0.37 -3.21 -0.01", "Si -2.35 4.94 -0.01", "Si -5.07 2.23 -0.01", "Si -1.58 1.45 -1.21", "Si 1.14 4.17 -1.21", "Si -4.29 -1.27 -1.21", "Si 3.86 -3.98 -1.21", "Si 1.30 -1.42 -1.22", "Si 4.01 1.30 -1.22", "Si -1.42 -4.14 -1.22", "Si -0.14 0.02 -2.45", "Si 2.58 2.73 -2.45", "Si -2.86 -2.70 -2.45", "Si 2.58 -2.71 -2.71", "Si -2.85 2.73 -2.71", "Si 5.30 0.01 -2.71", "Si -0.14 -5.43 -2.71", "Si 1.22 1.37 -3.84", "Si -1.50 -1.35 -3.84", "Si 3.94 -1.35 -4.03", "Si 1.22 -4.07 -4.03", "Si -1.49 4.09 -4.03", "Si -4.21 1.37 -4.03", "Si 2.55 0.04 -5.29", "Si -0.16 -2.68 -5.29", "Si -0.11 2.70 -5.30", "Si -2.82 -0.02 -5.30"]}, "run_times": ["r²SCAN relaxation in VASP (192 atoms): 1,666 s on 32 vCPUs (AMD EPYC).", "single points of a free atom or molecule in VASP, in several spin states (r²SCAN) (1 atoms): 33 s on 16 vCPUs (AMD EPYC).", "a leg of a r²SCAN trajectory in VASP, 5 runs (193 atoms): 3,905 to 7,405 s each on 32 vCPUs (AMD EPYC, Intel Xeon).", "single points in VASP (r²SCAN, r²SCAN+rVV10, PBEsol, RPBE), 3 runs (192 to 193 atoms): 317 to 626 s each on 32 vCPUs (AMD EPYC, Intel Xeon).", "single points of a free atom or molecule in VASP, in several spin states (r²SCAN, r²SCAN+rVV10, PBEsol, RPBE) (1 atoms): 46 s on 16 vCPUs (AMD EPYC).", "r²SCAN relaxation in VASP, after an impact (193 atoms): 9,348 s on 32 vCPUs (Intel Xeon).", "single point in VASP (r²SCAN), 2 runs (192 to 193 atoms): 576 to 611 s each on 32 vCPUs (Intel Xeon).", "r²SCAN single point in VASP, with Bader's charges by critic2 (192 atoms): 299 s on 32 vCPUs (Intel Xeon)."]}